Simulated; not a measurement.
{"formula": "Fr2KTlCl6", "space_group": "Fm-3m", "property": "Bader charges", "method": {"name": "r²SCAN+rVV10, with Bader's analysis of the density", "program": "our DFT code", "known_error": "In our tests on over 100 crystals, our DFT code's and VASP's mean charges of an element differed by 0.01 e in the median, and by about 0.3 e at most, in perchlorates, where our DFT code's match a calculation with all the electrons."}, "notes": ["A Bader charge is not an oxidation state: in a salt it's usually smaller, and in an alloy it also counts how the atoms share the space.", "Our own script averages the atoms' charges, and gives any maximum of the density on a bond between two like atoms of a non-metal or metalloid to those atoms.", "The values leave out spin–orbit coupling.", "The remaining notes are on the crystal's structure and ground state.", "Nearly all the compounds of Fr from which the hull is built are copies of like elements' compounds, so a missing competing phase is likelier than usual.", "The gap of a halide in r²SCAN+rVV10 is typically 25 to 35% too narrow, by our tests."], "structure": {"cell": {"a": 11.021}, "sites": [["Fr", "8c", 0.25, 0.25, 0.25], ["K", "4a", 0, 0, 0], ["Tl", "4b", 0.5, 0.5, 0.5], ["Cl", "24e", 0.2657, 0, 0]], "relaxed_in": "r²SCAN+rVV10", "starting_structure": "a guess, made by putting other elements into another crystal's structure, with its cell estimated from like compounds, by learned potentials and a fit to DFT's volumes"}, "values": {"mean_charges_e": {"Fr": 0.9, "K": 0.84, "Tl": 1.42, "Cl": -0.68}, "mean_basin_volumes_Å3": {"Fr": 45.6, "K": 18.8, "Tl": 17.0, "Cl": 34.5}}, "ground_state": {"method": "r²SCAN+rVV10", "program": "our DFT code", "energy_above_hull_meV_per_atom": 2, "magnetic_order": "none"}, "run_times": {"this_property": ["Our DFT code, r²SCAN+rVV10 single point with Bader charges (10 atoms, 5×5×5 k-mesh): 16 s on 4 vCPUs (AMD EPYC)."]}}